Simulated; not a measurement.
{"material": "R-3c AlF₃(01-12) on P3₁21 BeF₂(10-10)", "family": "junctions of semiconductors and insulators", "design": {"substrate": "BeF2", "film": "AlF3", "fit": 1}, "method": "One abrupt interface between two stoichiometric slabs in vacuum, at 0 K, with the film strained to the substrate. Indices are on the axes of each space group's standard setting. Each crystal was relaxed beforehand in r²SCAN+rVV10 in VASP. The learned potential PET-MAD ranked its faces and endings, and with D3 chose the arrangement, and but for magnetic metals and some other magnets set the film's thinning and inner displacements and each slab's far face, which DFT holds as they are. r²SCAN+rVV10 in our DFT code (PAW, 480 eV, dipole correction) relaxed up to 6 Å on each side of the interface, and the same atoms of each slab alone, for up to three pairs of endings. The values are those of the pair with the highest work of separation less the cost of its two cuts, which is the potential's less what the bare slabs gain in DFT. Band edges are those of the unstrained bulk crystals in HSE06, plus any spin–orbit shift from r²SCAN in VASP, lined up by the atoms' potentials in each slab's middle, and followed to the interface along any field there.", "check_against_measurements": {"summary": "The valence offsets were compared with published measurements on 103 pairs, whatever face was measured, and the conduction offsets on 40, many of them derived from measured gaps. They were 0.91 and 0.93 eV off (root mean square). Half of the valence offsets were within 0.38 eV, but 19 missed by over 1 eV, and the worst by 3.9 eV. Sorted afterwards, those with a face that is said to be made neutral by a partly filled plane, or with a warning of a field, did no better than predicting no change, and those with a gap of over 6 eV were about 1.2 eV off. The work and the dipole are unchecked. About a fifth of the library was added after this comparison: most of its magnets, ordered alloys and semimetals, every crystal of over 24 atoms, and those with Pr, Nd or a noble gas.", "properties": {"valence offset": {"bar": "missed, with a mean error in a change of 0.92 eV, against a bar of 0.35 and 1.76 for predicting no change", "least_change_taken_as_resolved": "0.95 eV"}, "conduction offset": {"bar": "missed, with a mean error in a change of 0.70 eV, against a bar of 0.35 and 1.42 for predicting no change", "least_change_taken_as_resolved": "0.95 eV"}}}, "known_limit": "Our DFT code often warns that a k-mesh, which is shifted off Γ, lacks the crystal's symmetry. For 107 bulk crystals with that warning, the HSE06 gaps were within 0.1 eV of VASP's. Its effect on the slabs is untested.", "warnings": ["Nothing tests how far the two crystals would react in time, or whether this interface could be grown. Other faces, endings or oxygen contents can give very different values."], "caution": "Some of these results are doubtful; see the notes after them.", "substrate": {"formula": "BeF2", "space_group": "P3_121", "lattice_lengths_A": [4.613, 4.613, 5.093], "face": "(10-10)", "cells_in_the_ending": 1, "outer_planes_before_relaxing": "F, BeF at 0.6 Å, BeF at 1.1 Å, F at 1.7 Å", "on_the_relaxed_bare_face": "each element's outermost atom lies at a depth of 0.0 Å for F and 0.7 Å for Be", "hse06_gap_eV": 11.07, "r2scan_rvv10_gap_without_spin_orbit_coupling_eV": 9.47, "spin_orbit_coupling_included": false, "bare_ionisation_energy_eV": 12.46, "bare_electron_affinity_eV": 1.39}, "film": {"formula": "AlF3", "space_group": "R-3c", "lattice_lengths_A": [4.795, 4.795, 12.48], "face": "(01-12)", "cells_in_the_ending": 1, "outer_planes_before_relaxing": "F, F₂ at 1.4 Å, Al₂ at 1.7 Å, F₂ at 2.1 Å (the cut goes through a plane of F₂, and leaves it partly filled, with F)", "on_the_relaxed_bare_face": "each element's outermost atom lies at a depth of 0.0 Å for F and 1.5 Å for Al", "note": "The lattice lengths are the unstrained crystal's, and the bare levels the strained film's.", "hse06_gap_eV": 10.75, "r2scan_rvv10_gap_without_spin_orbit_coupling_eV": 9.22, "spin_orbit_coupling_included": false, "bare_ionisation_energy_eV": 13.5, "bare_electron_affinity_eV": 2.76}, "fit": "1 cell of AlF₃(01-12) on 1 of BeF₂(10-10), with [2-1-10] along [1-210], in 23.5 Å² and 93 atoms; the film is strained by +1.9% and −3.8% in the plane and −0.5% along its normal", "values": {"valence_offset_eV": 0.16, "conduction_offset_eV": -0.16, "work_of_separation_J_per_m2": 2.15, "shortest_distance_across_A": 1.55, "interface_dipole_eV": 1.2, "alignment": "straddling (type I), with the lower conduction edge in AlF₃ and the higher valence edge in AlF₃"}, "standard_errors": {}, "definitions": {"valence_offset_eV": "The film's valence edge less the substrate's.", "conduction_offset_eV": "The film's conduction edge less the substrate's.", "work_of_separation_J_per_m2": "The energy to part the interface into two relaxed slabs, with the film still strained.", "shortest_distance_across_A": "The shortest distance between an atom of the substrate and one of the film.", "interface_dipole_eV": "How far joining raises the film's levels against the substrate's, from where a common vacuum level puts them."}, "search": ["the learned potential PET-MAD, with D3's dispersion, relaxed 64 placings of 2 pairs of endings, and has a work of separation of 2.13 J/m² for this one", "BeF₂ ends, before relaxing and in one cell of its face, in F, BeF at 0.6 Å, BeF at 1.1 Å, F at 1.7 Å", "AlF₃ ends, before relaxing and in one cell of its face, in F, F₂ at 1.4 Å, Al₂ at 1.7 Å, F₂ at 2.1 Å (the cut goes through a plane of F₂, and leaves it partly filled, with F)"], "other_endings": ["in the same DFT with BeF₂ ending in F, Be at 0.5 Å, F at 1.0 Å, F at 1.6 Å, which ranks 0.13 J/m² behind: valence offset +0.14 eV, conduction offset −0.18 eV, dipole +0.98 eV and work of separation 2.01 J/m², with a bare ionisation energy of 12.67 eV for BeF₂ and F–Be nearest across (its joined cell's furthest atom, of F, moved 0.91 Å)"], "bonding": "shortest distance across 1.55 Å (F–Be, the film's atom first); contacts within 1.17 times their covalent radii and 0.7 Å of both atoms' shortest: F–Be 4.3 per nm² at 1.55 Å, Al–F 4.3 per nm² at 1.80 Å", "structure": {"cell_A": [[4.613, 0.0, 0.0], [0.0, 5.093, 0.0], [0.0, 0.0, 53.76]], "symbols": "F Be F F F Be Be F F F Be F F F Be Be F F F Be F F F Be Be F F F Be F F F Be Be F F F Be F F F Be Be F F F F F Al Al F F F F F F Al Al F F F F F F Al Al F F F F F F Al Al F F F F F F Al Al F F F F F F Al Al F F F", "substrate_atoms": 45, "positions_from_the_learned_potential_A": [[3.95, 0.49, 6.52], [4.52, 1.45, 7.38], [3.92, 2.8, 7.71], [1.08, 1.13, 8.29], [1.97, 3.92, 8.85], [3.4, 3.4, 9.03], [1.1, 5.08, 9.35], [4.27, 4.56, 9.54], [3.43, 2.25, 10.08], [1.63, 0.56, 10.68], [2.52, 1.71, 11.21], [1.6, 2.87, 11.7], [3.39, 1.17, 12.36], [4.23, 3.93, 12.85], [1.05, 3.4, 13.04], [3.36, 0.0, 13.38], [1.93, 4.56, 13.58], [1.08, 2.23, 14.07], [3.91, 0.53, 14.72], [0.2, 1.7, 15.21], [3.91, 2.86, 15.7], [1.08, 1.17, 16.36], [1.93, 3.93, 16.84], [3.36, 3.4, 17.04], [1.05, 0.0, 17.38], [4.23, 4.56, 17.57], [3.39, 2.23, 18.06], [1.6, 0.53, 18.72], [2.5, 1.7, 19.21], [1.6, 2.86, 19.69], [3.39, 1.17, 20.35], [4.23, 3.92, 20.76], [1.04, 3.41, 21.02], [3.38, 5.07, 21.34], [1.93, 4.56, 21.55], [1.0, 2.29, 22.1], [4.0, 0.43, 22.68], [0.26, 1.58, 23.24], [3.94, 2.51, 24.03], [1.3, 1.03, 24.24], [1.94, 3.77, 24.67], [3.34, 3.36, 25.15], [1.14, 4.96, 25.21], [4.26, 4.6, 25.38], [3.17, 2.66, 26.54], [3.05, 1.38, 47.24], [0.48, 0.4, 45.95], [0.07, 3.0, 45.99], [3.65, 1.49, 45.68], [1.3, 4.06, 45.34], [2.31, 2.63, 45.15], [2.74, 5.05, 45.14], [0.72, 4.15, 43.71], [4.16, 1.6, 43.85], [2.73, 3.24, 42.46], [2.21, 0.69, 42.46], [1.33, 4.27, 42.02], [3.64, 1.72, 42.1], [4.52, 0.21, 41.67], [0.43, 2.76, 41.66], [3.1, 1.83, 40.34], [1.85, 4.38, 40.34], [0.43, 0.91, 39.01], [4.52, 3.45, 39.0], [3.63, 1.93, 38.62], [1.32, 4.48, 38.62], [2.21, 2.96, 38.23], [2.73, 0.41, 38.22], [0.79, 4.58, 36.9], [4.16, 2.04, 36.9], [2.74, 3.65, 35.57], [2.21, 1.11, 35.56], [1.32, 4.68, 35.18], [3.63, 2.13, 35.18], [4.52, 0.61, 34.79], [0.43, 3.16, 34.79], [3.1, 2.24, 33.46], [1.85, 4.78, 33.46], [0.44, 1.34, 32.13], [4.51, 3.88, 32.14], [3.63, 2.36, 31.73], [1.32, 4.91, 31.74], [2.2, 3.38, 31.35], [2.74, 0.84, 31.34], [0.78, 5.02, 30.03], [4.16, 2.49, 30.01], [2.74, 4.13, 28.66], [2.19, 1.59, 28.69], [1.31, 0.06, 28.31], [3.62, 2.6, 28.28], [4.49, 1.07, 27.94], [0.44, 3.62, 27.91], [1.78, 0.22, 26.59]], "relaxed_positions_A": [[3.95, 0.49, 6.52], [4.52, 1.45, 7.38], [3.92, 2.8, 7.71], [1.08, 1.13, 8.29], [1.97, 3.92, 8.85], [3.4, 3.4, 9.03], [1.1, 5.08, 9.35], [4.27, 4.56, 9.54], [3.43, 2.25, 10.08], [1.63, 0.56, 10.68], [2.52, 1.71, 11.21], [1.6, 2.87, 11.7], [3.39, 1.17, 12.36], [4.23, 3.93, 12.85], [1.05, 3.4, 13.04], [3.36, 0.0, 13.38], [1.93, 4.56, 13.58], [1.08, 2.23, 14.07], [3.91, 0.53, 14.72], [0.2, 1.7, 15.21], [3.91, 2.86, 15.7], [1.08, 1.17, 16.36], [1.93, 3.93, 16.84], [3.36, 3.4, 17.04], [1.05, 0.0, 17.38], [4.23, 4.56, 17.57], [3.39, 2.23, 18.06], [1.6, 0.53, 18.72], [2.5, 1.7, 19.21], [1.6, 2.86, 19.69], [3.39, 1.17, 20.35], [4.21, 3.92, 20.76], [1.03, 3.41, 21.02], [3.37, 5.07, 21.34], [1.92, 4.57, 21.54], [1.01, 2.29, 22.09], [4.0, 0.43, 22.68], [0.26, 1.58, 23.24], [3.94, 2.52, 24.02], [1.3, 1.03, 24.24], [1.93, 3.76, 24.66], [3.34, 3.36, 25.15], [1.14, 4.96, 25.21], [4.25, 4.61, 25.36], [3.17, 2.66, 26.53], [3.05, 1.39, 47.22], [0.48, 0.4, 45.94], [0.07, 3.0, 45.98], [3.65, 1.5, 45.67], [1.3, 4.07, 45.33], [2.31, 2.64, 45.13], [2.74, 5.06, 45.12], [0.72, 4.16, 43.69], [4.16, 1.61, 43.83], [2.73, 3.25, 42.45], [2.21, 0.7, 42.45], [1.33, 4.28, 42.01], [3.64, 1.73, 42.09], [4.52, 0.22, 41.66], [0.43, 2.76, 41.65], [3.1, 1.84, 40.32], [1.85, 4.39, 40.32], [0.43, 0.91, 38.99], [4.52, 3.46, 38.98], [3.63, 1.94, 38.6], [1.32, 4.49, 38.6], [2.21, 2.96, 38.22], [2.74, 0.42, 38.21], [0.8, 4.59, 36.89], [4.16, 2.04, 36.89], [2.74, 3.66, 35.55], [2.21, 1.12, 35.55], [1.32, 4.69, 35.16], [3.63, 2.14, 35.17], [4.52, 0.62, 34.78], [0.43, 3.17, 34.77], [3.1, 2.24, 33.45], [1.85, 4.79, 33.45], [0.44, 1.34, 32.12], [4.52, 3.89, 32.12], [3.63, 2.37, 31.72], [1.32, 4.91, 31.73], [2.21, 3.39, 31.34], [2.74, 0.84, 31.34], [0.79, 5.02, 30.02], [4.16, 2.49, 30.0], [2.74, 4.12, 28.65], [2.2, 1.58, 28.68], [1.31, 0.06, 28.3], [3.63, 2.6, 28.27], [4.5, 1.07, 27.93], [0.44, 3.62, 27.9], [1.78, 0.21, 26.58]], "largest_force_eV_per_A": 0.071}, "notes_on_the_results": {"warnings": ["AlF₃'s bare levels, and so the dipole, are those of its partly filled plane, and may be far from a real surface's. So may the line-up, where the crystals hardly bond."]}, "run_times": ["structure search with the learned potential PET-MAD and D3 (93 atoms): 278 s on 16 vCPUs (AMD EPYC).", "r²SCAN+rVV10 potentials and edges of a bulk crystal in our DFT code, 2 runs (8 to 9 atoms): 5 to 9 s each on 16 vCPUs (AMD EPYC).", "HSE06 band edges of a bulk crystal in our DFT code, 2 runs (8 to 9 atoms): 9 to 10 s each on 16 vCPUs (AMD EPYC, Intel Xeon).", "r²SCAN+rVV10 relaxation of a slab in our DFT code, 5 runs (45 to 93 atoms): 41 to 165 s each on 16 vCPUs (AMD EPYC).", "r²SCAN+rVV10 single point of a slab in our DFT code, 5 runs (45 to 93 atoms): 15 to 58 s each on 16 vCPUs (AMD EPYC, Intel Xeon)."]}